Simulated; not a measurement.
{"formula": "Cs2LuP2S7", "space_group": "C2", "property": "Bader charges", "method": {"name": "r²SCAN+rVV10, with Bader's analysis of the density", "program": "our DFT code", "known_error": "In our tests on over 100 crystals, our DFT code's and VASP's mean charges of an element differed by 0.01 e in the median, and by about 0.3 e at most, in perchlorates, where our DFT code's match a calculation with all the electrons."}, "notes": ["Sites are numbered by element in the order of the structure's list, and are given only where an element's atoms differ by 0.05 e or more.", "A Bader charge is not an oxidation state: in a salt it's usually smaller, and in an alloy it also counts how the atoms share the space.", "Our own script averages the atoms' charges, and gives any maximum of the density on a bond between two like atoms of a non-metal or metalloid to those atoms.", "The remaining notes are on the crystal's structure and ground state.", "The gap in r²SCAN+rVV10 is typically 20 to 30% too narrow, by our tests."], "structure": {"cell": {"a": 20.744, "b": 6.805, "c": 9.606, "beta": 110.36}, "sites": [["Cs", "4c", 0.03, 0, 0.2655], ["Cs", "4c", 0.2079, 0.4961, 0.3514], ["Lu", "4c", 0.1586, 0.5187, 0.8448], ["P", "4c", 0.0518, 0.5012, 0.4886], ["P", "4c", 0.1649, 0.9806, 0.0417], ["S", "4c", 0.0329, 0.4983, 0.2712], ["S", "4c", 0.1028, 0.2658, 0.6086], ["S", "4c", 0.1007, 0.7455, 0.6008], ["S", "4c", 0.1019, 0.7428, 0.0124], ["S", "4c", 0.109, 0.2336, 0.9937], ["S", "4c", 0.2251, 0.9234, 0.9165], ["S", "4c", 0.2332, 0.9932, 0.2559]], "relaxed_in": "r²SCAN+rVV10", "starting_structure": "a guess, made by putting other elements into another crystal's structure, and relaxing or resizing it with learned potentials"}, "values": {"mean_charges_e": {"Cs": 0.83, "Lu": 2.02, "P": 1.5, "S": -0.95}, "charges_of_unlike_sites_e": {"P1": 1.39, "P2": 1.61, "S1": -0.98, "S2": -0.95, "S3": -0.94, "S4": -0.92, "S5": -0.91, "S6": -0.98, "S7": -0.99}, "mean_basin_volumes_Å3": {"Cs": 36.8, "Lu": 14.4, "P": 10.3, "S": 29.9}}, "ground_state": {"method": "r²SCAN+rVV10", "program": "our DFT code", "energy_above_hull_meV_per_atom": 0, "magnetic_order": "none"}, "run_times": {"this_property": ["Our DFT code, r²SCAN+rVV10 single point with Bader charges (24 atoms, 64 k-points): 52 s on 16 vCPUs (Intel Xeon)."]}}